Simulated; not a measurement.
{"formula": "Y7Rh6Sn23", "space_group": "P-3m1", "property": "Bader charges", "method": {"name": "r²SCAN, with Bader's analysis of the density", "program": "our DFT code", "known_error": "In our tests on over 100 crystals, our DFT code's and VASP's mean charges of an element differed by 0.01 e in the median, and by about 0.3 e at most, in perchlorates, where our DFT code's match a calculation with all the electrons."}, "notes": ["Sites are numbered by element in the order of the structure's list, and are given only where an element's atoms differ by 0.05 e or more.", "A Bader charge is not an oxidation state: in a salt it's usually smaller, and in an alloy it also counts how the atoms share the space.", "Our own script averages the atoms' charges, and gives any maximum of the density on a bond between two like atoms of a non-metal or metalloid to those atoms.", "Electrons between the atoms, as in an electride, count as an atom's unless the density has a maximum there.", "The values leave out spin–orbit coupling."], "values": {"mean_charges_e": {"Y": 1.6, "Rh": -1.13, "Sn": -0.19}, "charges_of_unlike_sites_e": {"Y1": 1.74, "Y2": 1.58, "Sn1": -0.33, "Sn2": -0.87, "Sn3": 0.13, "Sn4": 0.1, "Sn5": -0.04, "Sn6": -0.5}, "mean_basin_volumes_Å3": {"Y": 16.5, "Rh": 21.5, "Sn": 25.7}}, "structure": {"cell": {"a": 9.831, "c": 9.991}, "sites": [["Y", "1a", 0, 0, 0], ["Y", "6i", 0.4785, 0.5215, 0.3082], ["Rh", "6i", 0.1684, 0.8316, 0.8016], ["Sn", "1b", 0, 0, 0.5], ["Sn", "2d", "1/3", "2/3", 0.1164], ["Sn", "2d", "1/3", "2/3", 0.8236], ["Sn", "6g", 0.3517, 0, 0], ["Sn", "6i", 0.1178, 0.8822, 0.2824], ["Sn", "6i", 0.2221, 0.7779, 0.5451]], "relaxed_in": "r²SCAN", "starting_structure": "a guess, made by putting other elements into another crystal's structure, and relaxing or resizing it with learned potentials"}, "ground_state": {"method": "r²SCAN", "program": "our DFT code", "energy_above_hull_meV_per_atom": 0, "magnetic_order": "none"}, "run_times": {"this_property": ["Our DFT code, r²SCAN single point with Bader charges (36 atoms, 5×5×5 k-mesh): 47 s on 16 vCPUs (Intel Xeon)."]}}